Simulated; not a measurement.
{"series": "Pairs of Cl on a site of C with a defect on a site of Si in 4H-SiC, at the charge +2", "what_changes": "the partner", "about": "These values are gathered from the members' own records, and the series may have further members that aren't given here. A pair of members is compared in the methods that have both. The methods disagree on it if two put it in opposite orders, each by more than any stated margin, and it's otherwise too close to tell if one is within that margin. Signs are counted likewise. A percentage is null where the mean size is within the margin. Agreement between methods doesn't show that they're right.", "quantities": [{"quantity": "the relaxation volume with the Fermi level tied to the conduction band's edge, in Å³", "methods_and_checks": ["Plane-wave PAW DFT, from supercells' stresses, with each method on its own lattice. Against measurements, and as a share of their mean size, HSE06 missed the volumes of 12 dopants in Si, Ge, GaAs and diamond by 20% on average, the pressure shifts of 16 levels in Si, Ge, GaAs and InP by 19%, and the traceless dipoles of 6 defects in Si and diamond by 26%, with every clear sign right. Most of those levels' shifts are largely the band's own. No other host was checked, and so no oxide or nitride."], "members": [{"member": "Al on a site of Si", "HSE06": 13.2, "DD-r²SCAN": 13.3, "r²SCAN": 13.5}, {"member": "As on a site of Si", "HSE06": 15.5, "DD-r²SCAN": 15.7, "r²SCAN": 16.1}, {"member": "B on a site of Si", "HSE06": 4.1, "DD-r²SCAN": 4.5, "r²SCAN": 4.5}, {"member": "C on a site of Si", "HSE06": 2.7, "DD-r²SCAN": 3.1, "r²SCAN": 3.2}, {"member": "Ga on a site of Si", "HSE06": 14.2, "DD-r²SCAN": 14.3, "r²SCAN": 14.4}, {"member": "P on a site of Si", "HSE06": 11.1, "DD-r²SCAN": 11.4, "r²SCAN": 11.6}, {"member": "Sc on a site of Si", "HSE06": 19.0, "DD-r²SCAN": 19.4, "r²SCAN": 19.5}, {"member": "Ti on a site of Si", "HSE06": 15.9, "DD-r²SCAN": 16.2, "r²SCAN": 16.2}, {"member": "vanadium on a site of Si", "HSE06": 14.3, "DD-r²SCAN": 14.6, "r²SCAN": 14.5}], "agreement": {"margin": 0.7, "all methods": {"on_each_member's_sign": {"agree": 9, "disagree": 0}, "on_each_pair's_order": {"agree": 34, "disagree": 0, "too_close_to_tell": 2}}, "DD-r²SCAN against HSE06": {"on_each_member's_sign": {"agree": 9, "disagree": 0}, "on_each_pair's_order": {"agree": 34, "disagree": 0, "too_close_to_tell": 2}, "mean_difference": 0.278, "mean_absolute_difference_as_percent_of_the_mean_size": 2.3, "mean_absolute_difference_in_changes_between_members_as_percent_of_their_mean_size": 2.3}, "r²SCAN against HSE06": {"on_each_member's_sign": {"agree": 9, "disagree": 0}, "on_each_pair's_order": {"agree": 34, "disagree": 0, "too_close_to_tell": 2}, "mean_difference": 0.389, "mean_absolute_difference_as_percent_of_the_mean_size": 3.2, "mean_absolute_difference_in_changes_between_members_as_percent_of_their_mean_size": 2.8}}}]}